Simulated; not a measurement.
{"series": "Pd clusters on α-cristobalite SiO₂(101) with 2.4 OSiMe₃ and 2.4 OH per nm²", "what_changes": "the number of atoms", "about": "These values are gathered from the members' own records, and the series may have further members that aren't given here. A pair of members is compared in the methods that have both. The methods disagree on it if two put it in opposite orders, each by more than any stated margin, and it's otherwise too close to tell if one is within that margin. Signs are counted likewise. A percentage is null where the mean size is within the margin. Agreement between methods doesn't show that they're right.", "quantities": [{"quantity": "heaped less flat, for the whole cluster (positive if flat is lower), in eV", "methods_and_checks": ["Slab DFT in our DFT code, on the lowest flat and heaped clusters that a search with learned potentials and DFT found. Each semilocal method relaxed those, and any hybrid's or VASP's values are single points. A positive binding is a gain. One that breaks or much stretches a bond of the slab counts as reacted, and is used only where no other was found, or where most clusters react. A cluster is heaped if an atom sits on top of others, or stands over 1.2 Å above one and clearly further from the slab, so an upright one counts. Any other is called flat, and can be tilted, puckered or even three-dimensional. Either may be a saddle. This method missed our own marks against measurements. In r²SCAN+rVV10, dimers' binding on metals had a median error of 47% (0.09 eV; always guessing the measured median gives 34%), too strong in 6 of 14, with the right sign in 10 of 11 changes over 0.1 eV. Lone atoms' binding, nearly all on metals, had a median error of 26% (0.53 eV; always guessing the measured median gives 15%), too strong in 21 of 26, with the right sign in 48 of 62 changes over 0.1 eV. Whether the flat cluster of six is the lower gave the observed wetting in 50 of 59 pairs, and wrongly said 'wets' in 9 and 'does not wet' in 0, while guessing that metals alone are wetted gets 50. No nitride, silica or passivated face was among these. The search can miss a form's lowest cluster, and the slab, its mesh or a sheet's cell can be too small. A search of twice the effort from another seed, on 25 random pairs whose surface mostly stays intact, ended over 0.1 eV lower for 8 of 129 structures and as much higher for 1 (by at most 1.2 eV, or 11% of that one's binding against free atoms). It found 6 forms that the first hadn't, and missed 3. With a denser mesh (and a metal one layer thicker) or a wider sheet, the binding per atom of 12 clusters of four against free atoms moved by at most 0.09 eV (2%). Heaped less flat moved by at most 0.11 eV (10% of its mean size), but for one case whose new search missed the lowest heap, by 2.0 eV."], "members": [{"member": "2 atoms", "note": "Its own record lists doubts.", "r²SCAN+rVV10": 0.41, "PBEsol": 0.45, "rev-vdW-DF2": 0.39, "HSE06+D3(BJ)": 0.4}, {"member": "3 atoms", "note": "Its flat form's atoms differ in height by 1.2 Å, so that form isn't a level layer. A reacted structure lies 0.6 eV lower in r²SCAN+rVV10. Its own record lists doubts.", "r²SCAN+rVV10": 0.32, "PBEsol": 0.24, "rev-vdW-DF2": 0.3}, {"member": "4 atoms", "note": "Its flat form's atoms differ in height by 1.7 Å, so that form isn't a level layer. Its own record lists doubts.", "r²SCAN+rVV10": -0.35, "PBEsol": -0.3, "rev-vdW-DF2": -0.38, "HSE06+D3(BJ)": -0.4}, {"member": "5 atoms", "note": "Its flat form's atoms differ in height by 1.4 Å, so that form isn't a level layer. Its own record lists doubts.", "r²SCAN+rVV10": -1.36, "rev-vdW-DF2": -1.27}, {"member": "6 atoms", "note": "Its flat form's atoms differ in height by 1.0 Å, so that form isn't a level layer. Its own record lists doubts.", "r²SCAN+rVV10": -3.93, "PBEsol": -3.24, "rev-vdW-DF2": -3.81, "HSE06+D3(BJ)": -3.24}], "agreement": {"margin": 0.05, "all methods": {"on_each_member's_sign": {"agree": 5, "disagree": 0}, "on_each_pair's_order": {"agree": 10, "disagree": 0}}, "rev-vdW-DF2 against r²SCAN+rVV10": {"on_each_member's_sign": {"agree": 5, "disagree": 0}, "on_each_pair's_order": {"agree": 10, "disagree": 0}, "mean_difference": 0.028, "mean_absolute_difference_as_percent_of_the_mean_size": 4.4, "mean_absolute_difference_in_changes_between_members_as_percent_of_their_mean_size": 4.0}, "PBEsol against r²SCAN+rVV10": {"on_each_member's_sign": {"agree": 4, "disagree": 0}, "on_each_pair's_order": {"agree": 6, "disagree": 0}, "mean_difference": 0.175, "mean_absolute_difference_as_percent_of_the_mean_size": 17.2, "mean_absolute_difference_in_changes_between_members_as_percent_of_their_mean_size": 16.9}, "HSE06+D3(BJ) against r²SCAN+rVV10": {"on_each_member's_sign": {"agree": 3, "disagree": 0}, "on_each_pair's_order": {"agree": 3, "disagree": 0}, "mean_difference": 0.21, "mean_absolute_difference_as_percent_of_the_mean_size": 16.0, "mean_absolute_difference_in_changes_between_members_as_percent_of_their_mean_size": 17.1}}}, {"quantity": "binding of the last atom, against a lone adatom, in eV", "methods_and_checks": ["Slab DFT in our DFT code, on the lowest flat and heaped clusters that a search with learned potentials and DFT found. Each semilocal method relaxed those, and any hybrid's or VASP's values are single points. A positive binding is a gain. One that breaks or much stretches a bond of the slab counts as reacted, and is used only where no other was found, or where most clusters react. A cluster is heaped if an atom sits on top of others, or stands over 1.2 Å above one and clearly further from the slab, so an upright one counts. Any other is called flat, and can be tilted, puckered or even three-dimensional. Either may be a saddle. This method missed our own marks against measurements. In r²SCAN+rVV10, dimers' binding on metals had a median error of 47% (0.09 eV; always guessing the measured median gives 34%), too strong in 6 of 14, with the right sign in 10 of 11 changes over 0.1 eV. Lone atoms' binding, nearly all on metals, had a median error of 26% (0.53 eV; always guessing the measured median gives 15%), too strong in 21 of 26, with the right sign in 48 of 62 changes over 0.1 eV. Whether the flat cluster of six is the lower gave the observed wetting in 50 of 59 pairs, and wrongly said 'wets' in 9 and 'does not wet' in 0, while guessing that metals alone are wetted gets 50. No nitride, silica or passivated face was among these. The search can miss a form's lowest cluster, and the slab, its mesh or a sheet's cell can be too small. A search of twice the effort from another seed, on 25 random pairs whose surface mostly stays intact, ended over 0.1 eV lower for 8 of 129 structures and as much higher for 1 (by at most 1.2 eV, or 11% of that one's binding against free atoms). It found 6 forms that the first hadn't, and missed 3. With a denser mesh (and a metal one layer thicker) or a wider sheet, the binding per atom of 12 clusters of four against free atoms moved by at most 0.09 eV (2%). Heaped less flat moved by at most 0.11 eV (10% of its mean size), but for one case whose new search missed the lowest heap, by 2.0 eV."], "members": [{"member": "2 atoms", "note": "Its own record lists doubts.", "r²SCAN+rVV10": 0.28, "PBEsol": 0.24, "rev-vdW-DF2": 0.31, "HSE06+D3(BJ)": 0.24}, {"member": "3 atoms", "note": "Its flat form's atoms differ in height by 1.2 Å, so that form isn't a level layer. A reacted structure lies 0.6 eV lower in r²SCAN+rVV10. Its own record lists doubts.", "r²SCAN+rVV10": 0.62, "PBEsol": 0.31, "rev-vdW-DF2": 0.66}, {"member": "4 atoms", "note": "Its flat form's atoms differ in height by 1.7 Å, so that form isn't a level layer. Its own record lists doubts.", "r²SCAN+rVV10": 1.47, "PBEsol": 1.02, "rev-vdW-DF2": 1.28}, {"member": "5 atoms", "note": "Its flat form's atoms differ in height by 1.4 Å, so that form isn't a level layer. Its own record lists doubts.", "r²SCAN+rVV10": 0.92, "PBEsol": 0.85, "rev-vdW-DF2": 1.01}, {"member": "6 atoms", "note": "Its flat form's atoms differ in height by 1.0 Å, so that form isn't a level layer. Its own record lists doubts.", "r²SCAN+rVV10": 1.04, "PBEsol": 1.01, "rev-vdW-DF2": 1.06}], "agreement": {"margin": 0.05, "all methods": {"on_each_member's_sign": {"agree": 5, "disagree": 0}, "on_each_pair's_order": {"agree": 8, "disagree": 0, "too_close_to_tell": 2}}, "PBEsol against r²SCAN+rVV10": {"on_each_member's_sign": {"agree": 5, "disagree": 0}, "on_each_pair's_order": {"agree": 9, "disagree": 0, "too_close_to_tell": 1}, "mean_difference": -0.18, "mean_absolute_difference_as_percent_of_the_mean_size": 20.8, "mean_absolute_difference_in_changes_between_members_as_percent_of_their_mean_size": 39.6}, "rev-vdW-DF2 against r²SCAN+rVV10": {"on_each_member's_sign": {"agree": 5, "disagree": 0}, "on_each_pair's_order": {"agree": 9, "disagree": 0, "too_close_to_tell": 1}, "mean_difference": -0.002, "mean_absolute_difference_as_percent_of_the_mean_size": 8.5, "mean_absolute_difference_in_changes_between_members_as_percent_of_their_mean_size": 20.7}}}, {"quantity": "energy per atom over the bulk metal, in eV", "methods_and_checks": ["Slab DFT in our DFT code, on the lowest flat and heaped clusters that a search with learned potentials and DFT found. Each semilocal method relaxed those, and any hybrid's or VASP's values are single points. A positive binding is a gain. One that breaks or much stretches a bond of the slab counts as reacted, and is used only where no other was found, or where most clusters react. A cluster is heaped if an atom sits on top of others, or stands over 1.2 Å above one and clearly further from the slab, so an upright one counts. Any other is called flat, and can be tilted, puckered or even three-dimensional. Either may be a saddle. This method missed our own marks against measurements. In r²SCAN+rVV10, dimers' binding on metals had a median error of 47% (0.09 eV; always guessing the measured median gives 34%), too strong in 6 of 14, with the right sign in 10 of 11 changes over 0.1 eV. Lone atoms' binding, nearly all on metals, had a median error of 26% (0.53 eV; always guessing the measured median gives 15%), too strong in 21 of 26, with the right sign in 48 of 62 changes over 0.1 eV. Whether the flat cluster of six is the lower gave the observed wetting in 50 of 59 pairs, and wrongly said 'wets' in 9 and 'does not wet' in 0, while guessing that metals alone are wetted gets 50. No nitride, silica or passivated face was among these. The search can miss a form's lowest cluster, and the slab, its mesh or a sheet's cell can be too small. A search of twice the effort from another seed, on 25 random pairs whose surface mostly stays intact, ended over 0.1 eV lower for 8 of 129 structures and as much higher for 1 (by at most 1.2 eV, or 11% of that one's binding against free atoms). It found 6 forms that the first hadn't, and missed 3. With a denser mesh (and a metal one layer thicker) or a wider sheet, the binding per atom of 12 clusters of four against free atoms moved by at most 0.09 eV (2%). Heaped less flat moved by at most 0.11 eV (10% of its mean size), but for one case whose new search missed the lowest heap, by 2.0 eV."], "members": [{"member": "2 atoms", "note": "Its own record lists doubts.", "r²SCAN+rVV10": 2.42, "PBEsol": 2.3, "rev-vdW-DF2": 2.32}, {"member": "3 atoms", "note": "Its flat form's atoms differ in height by 1.2 Å, so that form isn't a level layer. A reacted structure lies 0.6 eV lower in r²SCAN+rVV10. Its own record lists doubts.", "r²SCAN+rVV10": 2.26, "PBEsol": 2.24, "rev-vdW-DF2": 2.15}, {"member": "4 atoms", "note": "Its flat form's atoms differ in height by 1.7 Å, so that form isn't a level layer. Its own record lists doubts.", "r²SCAN+rVV10": 1.96, "PBEsol": 2.03, "rev-vdW-DF2": 1.91}, {"member": "5 atoms", "note": "Its flat form's atoms differ in height by 1.4 Å, so that form isn't a level layer. Its own record lists doubts.", "r²SCAN+rVV10": 1.9, "PBEsol": 1.94, "rev-vdW-DF2": 1.83}, {"member": "6 atoms", "note": "Its flat form's atoms differ in height by 1.0 Å, so that form isn't a level layer. Its own record lists doubts.", "r²SCAN+rVV10": 1.83, "PBEsol": 1.85, "rev-vdW-DF2": 1.76}], "agreement": {"margin": 0.04, "all methods": {"on_each_member's_sign": {"agree": 5, "disagree": 0}, "on_each_pair's_order": {"agree": 10, "disagree": 0}}, "PBEsol against r²SCAN+rVV10": {"on_each_member's_sign": {"agree": 5, "disagree": 0}, "on_each_pair's_order": {"agree": 10, "disagree": 0}, "mean_difference": -0.002, "mean_absolute_difference_as_percent_of_the_mean_size": 2.6, "mean_absolute_difference_in_changes_between_members_as_percent_of_their_mean_size": 28.6}, "rev-vdW-DF2 against r²SCAN+rVV10": {"on_each_member's_sign": {"agree": 5, "disagree": 0}, "on_each_pair's_order": {"agree": 10, "disagree": 0}, "mean_difference": -0.08, "mean_absolute_difference_as_percent_of_the_mean_size": 3.9, "mean_absolute_difference_in_changes_between_members_as_percent_of_their_mean_size": 9.7}}}]}